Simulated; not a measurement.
{"formula": "FrHgCmSe3", "space_group": "Cmcm", "property": "Bader charges", "method": {"name": "r²SCAN+rVV10, with Bader's analysis of the density", "program": "our DFT code", "known_error": "In our tests on over 100 crystals, our DFT code's and VASP's mean charges of an element differed by 0.01 e in the median, and by about 0.3 e at most, in perchlorates, where our DFT code's match a calculation with all the electrons."}, "notes": ["Sites are numbered by element in the order of the structure's list, and are given only where an element's atoms differ by 0.05 e or more.", "A Bader charge is not an oxidation state: in a salt it's usually smaller, and in an alloy it also counts how the atoms share the space.", "Our own script averages the atoms' charges, and gives any maximum of the density on a bond between two like atoms of a non-metal or metalloid to those atoms.", "The values leave out spin–orbit coupling.", "The remaining notes are on the crystal's structure and ground state.", "Nearly all the compounds of Cm and Fr from which the hull is built are copies of like elements' compounds, so a missing competing phase is likelier than usual.", "The gap in r²SCAN+rVV10 is typically 20 to 30% too narrow, by our tests.", "With spin–orbit coupling a gap in r²SCAN+rVV10 is usually too narrow, so it needn't be nearer the real one than the gap without.", "r²SCAN+rVV10 can choose the wrong magnetic order, or give one to a crystal that really has none."], "caution": "The crystal's structure or ground state is in some doubt; see the notes after the results.", "values": {"mean_charges_e": {"Fr": 0.82, "Hg": 0.24, "Cm": 1.78, "Se": -0.95}, "charges_of_unlike_sites_e": {"Se1": -0.91, "Se2": -0.96}, "mean_basin_volumes_Å3": {"Fr": 42.0, "Hg": 24.2, "Cm": 20.4, "Se": 35.9}}, "structure": {"cell": {"a": 4.309, "b": 16.11, "c": 11.194}, "sites": [["Fr", "4c", 0, 0.2575, 0.25], ["Hg", "4c", 0, 0.548, 0.25], ["Cm", "4a", 0, 0, 0], ["Se", "4c", 0, 0.9418, 0.25], ["Se", "8f", 0, 0.3781, 0.5434]], "relaxed_in": "r²SCAN+rVV10", "starting_structure": "a guess, made by putting other elements into another crystal's structure, with its cell estimated from like compounds, by learned potentials and a fit to DFT's volumes"}, "ground_state": {"method": "r²SCAN+rVV10", "program": "our DFT code", "energy_above_hull_meV_per_atom": 0, "magnetic_order": "antiferromagnetic"}, "notes_on_the_results": {"notes": ["The remaining notes are on the crystal's structure and ground state.", "The ground state's band edges weren't searched for again with spin–orbit coupling, so its gap with that may be too wide."]}, "run_times": {"this_property": ["Our DFT code, r²SCAN+rVV10 single point with Bader charges (24 atoms, 72 k-points, spin-polarised): 3.1 min on 16 vCPUs (Intel Xeon)."]}}